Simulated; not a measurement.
{"material": "P2₁3 CoSi(100) on P4₂/mnm FeGa₃(001)", "family": "metals on semiconductors and insulators", "design": {"substrate": "FeGa3", "film": "CoSi", "fit": 1}, "method": "One abrupt interface between two stoichiometric slabs in vacuum, at 0 K, with the film strained to the substrate. Indices are on the axes of each space group's standard setting. Each crystal was relaxed beforehand in r²SCAN+rVV10 in VASP. The learned potential PET-MAD ranked its faces and endings, and with D3 chose the arrangement, and but for magnetic metals and some other magnets set the film's thinning and inner displacements and each slab's far face, which DFT holds as they are. r²SCAN+rVV10 in our DFT code (PAW, 480 eV, dipole correction) relaxed up to 6 Å on each side of the interface, and the same atoms of each slab alone, for up to three pairs of endings. The values are those of the pair with the highest work of separation less the cost of its two cuts, which is the potential's less what the bare slabs gain in DFT. Band edges are those of the unstrained bulk crystals in HSE06, plus any spin–orbit shift from r²SCAN in VASP, lined up by the atoms' potentials in each slab's middle, and followed to the interface along any field there.", "check_against_measurements": {"summary": "The barriers were compared with published measurements on 249 pairs, whatever face was measured and with a pair's two barriers related by its measured gap, and were 0.45 eV off for electrons and 0.53 for holes (root mean square), with the largest misses on wide gaps. Their differences between two substrates under one metal beat predicting none, though for electrons only narrowly without the gaps of over 5 eV, but those between two metals on one substrate didn't: they were 0.44 eV off against 0.38, though 70% of those measured at 0.2 eV or more had the right sign. The works were compared with those of 62 pairs, mostly from liquid drops on ceramics or glass and then raised by 28% (the median by which the solid metals' calculated surface energies exceed their liquids' measured surface tensions), and were 0.76 J/m² too high on average, most of all on nitrides, SiC and diamond, and their differences were worse than predicting none (1.04 against 0.54 J/m²). The dipole is unchecked. Where two metals' barriers were calculated to differ by 0.65 eV or more, the measured difference was typically a third of that, so a ranking of metals is the calculation's, and may not hold in real contacts. The 25 electron barriers that were calculated at 0.6 eV or less, with 1.5 eV or more for holes, were 0.5 eV too low on average. About a fifth of the library was added after this comparison: most of its magnets, ordered alloys and semimetals, every crystal of over 24 atoms, and those with Pr, Nd or a noble gas. Eleven electron barriers with those metals, seven of them Cr's, were then 0.77 eV off, or 0.43 without Cr on BN, which was 2.2 eV too low. Three more were stopped unfinished.", "properties": {"electron barrier": {"bar": "missed, with an error in a change of substrate of 0.63 eV, against a bar of 0.40 and 1.31 for predicting no change", "least_change_taken_as_resolved": "0.65 eV"}, "hole barrier": {"bar": "missed, with an error in a change of substrate of 0.80 eV, against a bar of 0.40 and 1.71 for predicting no change", "least_change_taken_as_resolved": "0.8 eV"}}, "failed": {"a barrier's change between two metals on one substrate": "an error of 0.44 eV, against a bar of 0.40 and 0.38 for predicting no change", "work of separation": "an error in a change of 1.04 J/m², against a bar of 0.45 and 0.54 for predicting no change"}}, "known_limit": "Against measurements of liquid metals on crystals with a gap, this method's works of separation did worse than predicting no change. They are those of ideal, clean faces, and can be many times the measured ones, above all on diamond, SiC and nitrides.", "warnings": ["Nothing tests how far the two crystals would react in time, or whether this interface could be grown. Other faces, endings or oxygen contents can give very different values."], "caution": "Some of these results are doubtful; see the notes after them.", "substrate": {"formula": "FeGa3", "space_group": "P4_2/mnm", "lattice_lengths_A": [6.168, 6.168, 6.461], "face": "(001)", "cells_in_the_ending": 1, "outer_planes_before_relaxing": "Ga₂, Fe₂Ga₂ at 1.7 Å (the cut goes through a plane of Ga₄, and leaves it partly filled, with Ga₂)", "on_the_relaxed_bare_face": "each element's outermost atom lies at a depth of 0.0 Å for Ga and 1.3 Å for Fe", "hse06_gap_eV": 0.92, "r2scan_rvv10_gap_without_spin_orbit_coupling_eV": 0.58, "spin_orbit_coupling_included": true, "bare_ionisation_energy_eV": 4.7, "bare_electron_affinity_eV": 3.78}, "film": {"formula": "CoSi", "space_group": "P2_13", "lattice_lengths_A": [4.376, 4.376, 4.376], "face": "(100)", "cells_in_the_ending": 1, "outer_planes_before_relaxing": "CoSi, CoSi at 0.9 Å, CoSi at 2.2 Å", "on_the_relaxed_bare_face": "each element's outermost atom lies at a depth of 0.0 Å for Si and 0.0 Å for Co", "note": "The lattice lengths are the unstrained crystal's, and the bare levels the strained film's.", "bare_work_function_eV": 4.6}, "fit": "2 cells of CoSi(100) on 1 of FeGa₃(001), with [01-1] along [100], in 38.0 Å² and 104 atoms; the film is strained by −0.3% and −0.3% in the plane and +0.5% along its normal", "values": {"electron_barrier_eV": 0.29, "hole_barrier_eV": 0.63, "work_of_separation_J_per_m2": 2.73, "shortest_distance_across_A": 2.28, "interface_dipole_eV": 0.53}, "standard_errors": {}, "definitions": {"electron_barrier_eV": "The substrate's conduction edge less the Fermi level.", "hole_barrier_eV": "The Fermi level less the substrate's valence edge.", "work_of_separation_J_per_m2": "The energy to part the interface into two relaxed slabs, with the film still strained.", "shortest_distance_across_A": "The shortest distance between an atom of the substrate and one of the film.", "interface_dipole_eV": "How far joining raises the film's levels against the substrate's, from where a common vacuum level puts them."}, "search": ["the learned potential PET-MAD, with D3's dispersion, relaxed 80 placings of 2 pairs of endings, and has a work of separation of 3.06 J/m² for this one", "FeGa₃ ends, before relaxing and in one cell of its face, in Ga₂, Fe₂Ga₂ at 1.7 Å (the cut goes through a plane of Ga₄, and leaves it partly filled, with Ga₂)", "CoSi ends, before relaxing and in one cell of its face, in CoSi, CoSi at 0.9 Å, CoSi at 2.2 Å", "CoSi is chiral, and the search may have laid it in either hand"], "other_endings": ["in the same DFT with FeGa₃ ending in another arrangement of the same planes, which ranks 0.18 J/m² behind: electron barrier 0.62 eV, hole barrier 0.30 eV, dipole +0.09 eV and work of separation 2.59 J/m², with a bare ionisation energy of 4.81 eV for FeGa₃ and Si–Fe nearest across (its joined cell's furthest atom, of Si, moved 1.35 Å; less sure, for a field in a slab, states deep in a bare slab's gap and a rearranged joined cell)"], "bonding": "shortest distance across 2.28 Å (Co–Ga, the film's atom first); contacts within 1.17 times their covalent radii and 0.7 Å of both atoms' shortest: Co–Ga 15.8 per nm² at 2.28–2.85 Å, Si–Fe 7.9 per nm² at 2.29–2.59 Å, Si–Ga 10.5 per nm² at 2.47–2.68 Å, Co–Fe 7.9 per nm² at 2.69–2.92 Å", "structure": {"cell_A": [[6.168, 0.0, 0.0], [0.0, 6.168, 0.0], [0.0, 0.0, 48.0]], "symbols": "Ga Ga Fe Fe Ga Ga Ga Ga Ga Ga Fe Fe Ga Ga Ga Ga Ga Ga Fe Fe Ga Ga Ga Ga Ga Ga Fe Fe Ga Ga Ga Ga Ga Ga Fe Fe Ga Ga Ga Ga Ga Ga Fe Fe Ga Ga Ga Ga Ga Ga Fe Fe Ga Ga Ga Ga Co Si Si Co Co Si Si Co Co Si Si Co Co Si Si Co Co Si Si Co Co Si Si Co Co Si Si Co Co Si Si Co Co Si Si Co Co Si Si Co Co Si Si Co Co Si Si Co", "substrate_atoms": 56, "positions_from_the_learned_potential_A": [[4.3, 3.47, 6.75], [5.2, 1.05, 6.65], [5.19, 5.21, 7.97], [0.89, 0.9, 8.11], [0.48, 3.2, 7.83], [3.0, 6.12, 7.78], [0.97, 5.2, 9.55], [5.19, 0.99, 9.56], [4.06, 4.05, 9.67], [2.16, 2.09, 9.68], [4.05, 2.12, 11.24], [2.13, 4.04, 11.25], [0.0, 3.09, 11.22], [3.09, 6.16, 11.23], [2.13, 2.13, 12.78], [4.04, 4.04, 12.78], [5.21, 0.96, 12.95], [0.96, 5.21, 12.95], [5.2, 5.2, 14.48], [0.97, 0.97, 14.48], [0.0, 3.08, 14.48], [3.08, 0.0, 14.48], [0.96, 5.21, 16.01], [5.21, 0.96, 16.01], [4.04, 4.04, 16.18], [2.13, 2.13, 16.18], [4.05, 2.12, 17.71], [2.12, 4.05, 17.71], [0.0, 3.08, 17.71], [3.08, 0.0, 17.71], [2.13, 2.13, 19.24], [4.04, 4.04, 19.24], [5.21, 0.96, 19.41], [0.96, 5.21, 19.41], [5.2, 5.2, 20.94], [0.97, 0.97, 20.94], [0.0, 3.08, 20.94], [3.08, 0.0, 20.94], [0.96, 5.21, 22.47], [5.21, 0.96, 22.47], [4.04, 4.04, 22.64], [2.13, 2.13, 22.64], [4.06, 2.11, 24.17], [2.12, 4.06, 24.17], [0.04, 3.04, 24.22], [3.01, 0.02, 24.15], [2.21, 2.15, 25.84], [4.11, 4.06, 25.61], [5.26, 0.8, 25.65], [1.04, 5.32, 25.89], [5.24, 5.26, 27.33], [1.25, 1.13, 27.9], [0.5, 3.42, 27.52], [3.12, 6.14, 27.41], [5.19, 1.36, 28.18], [3.69, 3.56, 28.23], [2.64, 5.61, 41.28], [3.62, 3.49, 41.35], [1.06, 4.11, 40.7], [5.12, 5.03, 40.47], [2.91, 4.09, 39.19], [5.1, 3.14, 39.2], [4.51, 5.65, 38.38], [3.56, 1.67, 38.31], [2.66, 5.65, 37.05], [3.55, 3.53, 37.01], [1.05, 4.11, 36.2], [5.09, 4.99, 36.14], [2.89, 4.1, 34.86], [5.09, 3.14, 34.82], [4.51, 5.65, 34.01], [3.55, 1.67, 33.95], [2.66, 5.65, 32.71], [3.54, 3.52, 32.64], [1.04, 4.13, 31.81], [5.08, 5.01, 31.82], [2.9, 4.15, 30.53], [5.12, 3.15, 30.49], [4.5, 5.6, 29.65], [3.48, 1.7, 29.65], [5.72, 2.53, 41.28], [0.54, 0.41, 41.35], [4.15, 1.03, 40.7], [2.03, 1.94, 40.47], [5.99, 1.01, 39.19], [2.01, 0.05, 39.2], [1.42, 2.57, 38.38], [0.47, 4.76, 38.31], [5.74, 2.57, 37.05], [0.47, 0.44, 37.01], [4.13, 1.02, 36.2], [2.01, 1.91, 36.14], [5.98, 1.01, 34.86], [2.01, 0.06, 34.82], [1.43, 2.56, 34.0], [0.47, 4.75, 33.96], [5.74, 2.56, 32.7], [0.48, 0.43, 32.63], [4.11, 1.01, 31.81], [1.99, 1.89, 31.78], [5.98, 1.03, 30.51], [1.98, 0.09, 30.18], [1.38, 2.61, 29.68], [0.45, 4.72, 29.6]], "relaxed_positions_A": [[4.3, 3.47, 6.75], [5.2, 1.05, 6.65], [5.19, 5.21, 7.97], [0.89, 0.9, 8.11], [0.48, 3.2, 7.83], [3.0, 6.12, 7.78], [0.97, 5.2, 9.55], [5.19, 0.99, 9.56], [4.06, 4.05, 9.67], [2.16, 2.09, 9.68], [4.05, 2.12, 11.24], [2.13, 4.04, 11.25], [0.0, 3.09, 11.22], [3.09, 6.16, 11.23], [2.13, 2.13, 12.78], [4.04, 4.04, 12.78], [5.21, 0.96, 12.95], [0.96, 5.21, 12.95], [5.2, 5.2, 14.48], [0.97, 0.97, 14.48], [0.0, 3.08, 14.48], [3.08, 0.0, 14.48], [0.96, 5.21, 16.01], [5.21, 0.96, 16.01], [4.04, 4.04, 16.18], [2.13, 2.13, 16.18], [4.05, 2.12, 17.71], [2.12, 4.05, 17.71], [0.0, 3.08, 17.71], [3.08, 0.0, 17.71], [2.13, 2.13, 19.24], [4.04, 4.04, 19.24], [5.21, 0.96, 19.41], [0.96, 5.21, 19.41], [5.2, 5.2, 20.94], [0.97, 0.97, 20.94], [0.0, 3.08, 20.94], [3.08, 0.0, 20.94], [0.96, 5.21, 22.47], [5.21, 0.96, 22.47], [4.04, 4.04, 22.64], [2.13, 2.13, 22.64], [4.05, 2.11, 24.17], [2.12, 4.05, 24.16], [0.04, 3.02, 24.24], [2.97, 0.03, 24.13], [2.2, 2.16, 25.86], [4.1, 4.05, 25.61], [5.18, 0.73, 25.63], [1.05, 5.3, 25.91], [5.26, 5.25, 27.34], [1.27, 1.1, 28.0], [0.55, 3.4, 27.54], [3.11, 6.11, 27.47], [5.2, 1.35, 28.17], [3.67, 3.54, 28.21], [2.66, 5.61, 41.35], [3.65, 3.5, 41.42], [1.09, 4.11, 40.77], [5.14, 5.03, 40.53], [2.93, 4.09, 39.25], [5.12, 3.14, 39.27], [4.53, 5.65, 38.45], [3.58, 1.68, 38.37], [2.68, 5.65, 37.11], [3.57, 3.53, 37.07], [1.07, 4.11, 36.26], [5.11, 5.0, 36.21], [2.92, 4.1, 34.93], [5.11, 3.14, 34.88], [4.53, 5.65, 34.07], [3.57, 1.66, 34.01], [2.67, 5.66, 32.73], [3.56, 3.52, 32.69], [1.06, 4.13, 31.86], [5.1, 5.01, 31.85], [2.91, 4.13, 30.56], [5.14, 3.15, 30.53], [4.51, 5.6, 29.68], [3.51, 1.69, 29.68], [5.75, 2.53, 41.35], [0.56, 0.41, 41.42], [4.17, 1.03, 40.77], [2.06, 1.95, 40.53], [6.01, 1.01, 39.25], [2.04, 0.06, 39.27], [1.45, 2.57, 38.45], [0.5, 4.76, 38.37], [5.76, 2.57, 37.11], [0.49, 0.45, 37.07], [4.16, 1.03, 36.26], [2.03, 1.91, 36.21], [6.0, 1.02, 34.93], [2.03, 0.06, 34.88], [1.45, 2.56, 34.07], [0.49, 4.75, 34.02], [5.77, 2.56, 32.74], [0.5, 0.43, 32.68], [4.14, 1.01, 31.86], [2.04, 1.91, 31.81], [6.0, 1.02, 30.53], [2.01, 0.08, 30.26], [1.38, 2.6, 29.73], [0.46, 4.72, 29.59]], "largest_force_eV_per_A": 0.053}, "notes_on_the_results": {"warnings": ["Alone, the slab of FeGa₃ has states deep in its gap, as a face that isn't fully reconstructed does. Its bare levels, the dipole and the work may therefore be far from a real surface's, and so may the line-up where the crystals hardly bond.", "The joined cell has rearranged, moving an atom of Ga in FeGa₃ by 2.3 Å, and another search could end elsewhere."]}, "run_times": ["structure search with the learned potential PET-MAD and D3 (104 atoms): 279 s on 16 vCPUs (AMD EPYC).", "r²SCAN+rVV10 potentials and edges of a bulk crystal in our DFT code (16 atoms): 7 s on 16 vCPUs (AMD EPYC).", "HSE06 band edges of a bulk crystal in our DFT code (16 atoms): 9 s on 60 vCPUs (AMD EPYC).", "r²SCAN+rVV10 relaxation of a slab in our DFT code, 5 runs (48 to 104 atoms): 110 to 771 s each on 16 vCPUs (Intel Xeon).", "r²SCAN+rVV10 single point of a slab in our DFT code, 5 runs (48 to 104 atoms): 88 to 621 s each on 16 vCPUs (Intel Xeon)."]}